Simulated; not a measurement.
{"material": "amorphous Si₄₂La₃₅Al₂₃ oxynitride with 14% N", "family": "silicate, aluminate and oxynitride glasses", "design": {"Al": 23, "Mg": 0, "Sr": 0, "La": 35, "Y": 0, "Sc": 0, "Ta": 0, "Ti": 0, "nitrogen": 14}, "nominal_atomic_percent": {"Si": 16.16, "La": 13.47, "Al": 8.85, "O": 52.9, "N": 8.61}, "method": "One small cell of this glass, which a learned potential quenched from the melt. r²SCAN in the DFT code relaxed the atoms without spin, in a cell whose volume the potential had set, and HSE06 was run on the result. A gap lies between a cell's highest filled and lowest empty levels at Γ, so tail and defect states count. The formation energy is from the elements' crystals and O₂ and N₂ molecules, with no correction. The quench is many orders of magnitude faster than any real melt's, and the glass has no hydrogen or pores, so a deposited film may be denser or lighter. This composition may crystallise, unmix or lose nitrogen when it is really melted.", "check_against_measurements": "None of these values has been checked against measurements.", "atoms_in_the_cell": {"Al": 7, "La": 10, "N": 7, "O": 41, "Si": 13}, "shows_crystalline_order": false, "formation_energy_ev_per_atom": -2.975, "r2scan_gap_ev": 3.808, "hse06_gap_ev": 4.942, "relaxation": {"converged": true, "steps": 8, "energy_change_ev": -0.122, "largest_force_left_ev_per_angstrom": 0.05}, "structure_from_the_learned_potential": {"cubic_cell_side_angstrom": 10.308, "positions_angstrom": {"Al": [[0.908, 3.801, 8.943], [8.215, 4.843, 8.757], [5.346, 4.555, 2.503], [3.263, 6.239, 3.2], [5.4, 6.223, 8.173], [2.047, 8.929, 8.847], [6.216, 7.806, 2.72]], "La": [[6.737, 9.289, 9.929], [5.554, 2.662, 9.067], [9.856, 5.381, 4.025], [0.857, 6.752, 0.698], [8.04, 7.642, 6.4], [1.328, 8.804, 4.209], [3.364, 3.906, 6.02], [3.77, 0.588, 1.173], [8.312, 2.27, 1.073], [9.198, 1.879, 5.712]], "N": [[2.659, 10.189, 7.661], [3.461, 6.321, 1.257], [9.988, 5.262, 8.909], [6.804, 2.742, 5.364], [4.435, 9.868, 5.659], [2.78, 8.78, 0.171], [1.951, 4.341, 0.21]], "O": [[10.155, 3.935, 2.134], [5.955, 1.111, 0.468], [1.047, 2.347, 7.788], [5.069, 8.594, 1.556], [1.317, 7.396, 8.484], [3.15, 10.06, 3.284], [1.761, 4.902, 7.529], [0.989, 3.382, 4.705], [6.19, 8.185, 4.459], [3.644, 7.474, 4.488], [5.565, 4.692, 6.877], [0.63, 10.227, 9.022], [8.139, 1.454, 3.489], [0.182, 2.605, 10.297], [7.643, 8.651, 2.058], [8.05, 3.731, 7.342], [9.257, 10.272, 6.884], [7.183, 6.214, 8.309], [7.423, 3.799, 9.939], [3.993, 4.712, 3.713], [0.67, 0.824, 4.322], [2.788, 1.677, 9.68], [4.286, 5.026, 9.098], [1.515, 6.481, 3.303], [9.216, 7.994, 4.22], [8.74, 8.568, 8.725], [3.096, 1.883, 4.593], [7.741, 5.428, 5.354], [4.226, 1.987, 7.073], [5.063, 7.463, 9.537], [8.424, 0.726, 9.416], [9.239, 6.574, 2.03], [10.252, 6.587, 6.348], [5.393, 1.142, 3.561], [5.457, 0.06, 8.248], [6.575, 3.329, 2.694], [5.186, 7.427, 6.783], [0.146, 8.844, 2.101], [6.009, 6.137, 2.469], [1.84, 2.28, 2.27], [4.557, 3.829, 1.041]], "Si": [[0.625, 6.093, 7.741], [3.567, 4.882, 0.279], [1.818, 1.108, 8.507], [4.086, 0.553, 4.34], [6.988, 4.207, 6.151], [4.242, 0.335, 7.21], [9.087, 8.109, 2.577], [4.06, 7.749, 0.512], [1.581, 2.087, 3.913], [6.7, 2.154, 3.824], [9.344, 10.064, 8.505], [1.022, 3.31, 1.21], [4.837, 8.186, 5.385]]}}, "structure_relaxed_by_dft": {"cubic_cell_side_angstrom": 10.308, "positions_angstrom": {"Al": [[0.918, 3.791, 8.937], [8.218, 4.854, 8.811], [5.374, 4.559, 2.511], [3.267, 6.247, 3.197], [5.39, 6.22, 8.185], [2.045, 8.91, 8.835], [6.22, 7.825, 2.703]], "La": [[6.726, 9.282, 9.912], [5.66, 2.637, 9.003], [9.819, 5.367, 3.975], [0.898, 6.765, 0.702], [8.03, 7.587, 6.41], [1.285, 8.812, 4.225], [3.388, 3.908, 6.019], [3.78, 0.631, 1.166], [8.312, 2.23, 1.095], [9.203, 1.894, 5.743]], "N": [[2.634, 10.176, 7.645], [3.484, 6.324, 1.252], [10.001, 5.252, 8.89], [6.775, 2.736, 5.408], [4.441, 9.882, 5.656], [2.771, 8.795, 0.167], [1.965, 4.344, 0.204]], "O": [[10.15, 3.939, 2.112], [6.021, 1.134, 0.454], [1.026, 2.334, 7.787], [5.073, 8.605, 1.53], [1.356, 7.357, 8.48], [3.162, 10.045, 3.281], [1.78, 4.891, 7.496], [0.974, 3.398, 4.697], [6.183, 8.205, 4.446], [3.634, 7.482, 4.493], [5.53, 4.707, 6.891], [0.616, 10.208, 9.033], [8.119, 1.442, 3.54], [0.189, 2.592, 10.296], [7.655, 8.664, 2.039], [7.973, 3.705, 7.422], [9.282, 10.254, 6.869], [7.18, 6.222, 8.322], [7.457, 3.808, 10.014], [4.006, 4.73, 3.722], [0.657, 0.841, 4.305], [2.776, 1.635, 9.669], [4.304, 5.007, 9.114], [1.517, 6.507, 3.265], [9.205, 7.939, 4.205], [8.734, 8.571, 8.712], [3.089, 1.891, 4.59], [7.746, 5.402, 5.412], [4.184, 1.993, 7.076], [5.038, 7.479, 9.507], [8.401, 0.742, 9.36], [9.247, 6.584, 1.991], [10.285, 6.603, 6.331], [5.377, 1.165, 3.551], [5.421, 0.079, 8.25], [6.613, 3.342, 2.732], [5.203, 7.433, 6.766], [0.128, 8.872, 2.122], [6.035, 6.147, 2.499], [1.837, 2.294, 2.273], [4.564, 3.807, 1.073]], "Si": [[0.643, 6.076, 7.719], [3.595, 4.864, 0.295], [1.791, 1.094, 8.508], [4.078, 0.561, 4.326], [6.96, 4.198, 6.202], [4.214, 0.345, 7.203], [9.082, 8.102, 2.569], [4.055, 7.759, 0.494], [1.571, 2.104, 3.912], [6.695, 2.165, 3.856], [9.335, 10.061, 8.49], [1.021, 3.31, 1.198], [4.838, 8.19, 5.374]]}}, "run_times": ["a learned potential's quench at 7 K/ps in LAMMPS, 4 melts to a run, 4 runs (398 to 400 atoms): 2,531 to 5,388 s each on 4 vCPUs (AMD EPYC, Intel Xeon).", "a learned potential's quench of 6 small cells in LAMMPS (78 atoms): 360 s on 4 vCPUs (AMD EPYC).", "r²SCAN relaxation, 6 runs (78 to 83 atoms): 32 to 133 s each on 16 vCPUs (AMD EPYC, Intel Xeon).", "r²SCAN single point, 6 runs (78 to 83 atoms): 7 to 19 s each on 16 vCPUs (AMD EPYC, Intel Xeon).", "HSE06 single point, 6 runs (78 to 83 atoms): 20 to 51 s each on 16 vCPUs (AMD EPYC, Intel Xeon)."]}